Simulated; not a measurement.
{"formula": "GaTc3O12", "space_group": "R3c", "property": "band gap", "method": {"name": "HSE06, without phonons or spin–orbit coupling, but for the values that name the coupling", "program": "dft"}, "notes": ["Coordinates of k are in the reciprocal axes of the conventional cell."], "structure": {"cell": {"a": 8.455, "c": 27.236}, "sites": [["Ga", "6a", 0, 0, 0], ["Tc", "18b", 0.0124, 0.3052, 0.0901], ["O", "18b", 0.078, 0.218, 0.0403], ["O", "18b", 0.1741, 0.419, 0.4025], ["O", "18b", 0.194, 0.3948, 0.2918], ["O", "18b", 0.2041, 0.4528, 0.1248]], "relaxed_in": "r²SCAN", "starting_structure": "a guess, made by putting other elements into another crystal's structure, and relaxing or resizing it with learned potentials"}, "values": {"band_gap_eV": 4.78, "gap_type": "direct", "valence_top_at": "zone-boundary point k = (0, 0.5, 1)", "conduction_bottom_at": "zone-boundary point k = (0, 0.5, 1)", "least_direct_gap_eV": 4.78, "band_gap_with_spin_orbit_eV": 4.77}, "ground_state": {"method": "r²SCAN", "program": "dft", "energy_above_hull_meV_per_atom": 0, "band_gap_eV": 3.74, "magnetic_order": "none"}, "notes_on_the_results": {"notes": ["The gap with spin–orbit coupling is HSE06's, less the 0.01 eV that the coupling takes from the gap in r²SCAN on this structure."], "on_the_method": {"known_error": "In our tests on 35 oxides of early transition metals to which it gave over 4 eV, HSE06's gap was always wider than the measured one, mostly an edge of absorption, by 1.0 eV on average."}}, "run_times": {"this_property": ["HSE06 single point with band energies (32 atoms, 16 k-points, bands at 2 k-points): 79 s on 16 vCPUs (Intel Xeon).", "r²SCAN+SOC single point with band energies (32 atoms, 25 k-points, with a search for the band edges over many further k-points): 2.1 min on 16 vCPUs (Intel Xeon).", "Together these used 55 vCPU-minutes.", "Of these, the runs added for a study of the band edges with spin–orbit coupling (methods run: r²SCAN+SOC) used 34 vCPU-minutes.", "A calculation may also rest on runs that weren't added for it."]}}